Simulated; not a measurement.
{"formula": "Y3Pd2In4", "space_group": "P-6", "property": "plasma frequency and Fermi velocity", "method": {"name": "r²SCAN", "program": "The DFT code and BoltzTraP2 26.3.1", "known_error": "In our tests on 28 metals, its plasma frequencies missed the measured ones by 13% in the median and were mostly too high, most of all in the magnets Fe and FeSn, at 1.7 and 2.6 times the measured."}, "notes": ["BoltzTraP2 interpolated the bands from 338 irreducible k-points. The sums over the Fermi surface are at 300 K, without spin–orbit coupling. The plasma frequency is Drude's, unscreened. All electrons are taken to have one mean free path λ, which isn't calculated. Correlations that make electrons heavier are left out."], "values": {"plasma_frequency_eV": 3.08, "rms_fermi_velocity_1e5_m_per_s": 4.8, "resistivity_times_mean_free_path_1e-16_ohm_m2": 25.6, "lowest_plasma_frequency_eV": 1.82, "highest_plasma_frequency_eV": 4.67, "resistivity_times_mean_free_path_along_best_axis_1e-16_ohm_m2": 11.4, "resistivity_times_mean_free_path_along_worst_axis_1e-16_ohm_m2": 68.6}, "structure": {"cell": {"a": 7.814, "c": 3.889}, "sites": [["Y", "3j", 0.0242, 0.4134, 0], ["Pd", "1a", 0, 0, 0], ["Pd", "1d", "1/3", "2/3", 0.5], ["In", "1f", "2/3", "1/3", 0.5], ["In", "3k", 0.003, 0.7466, 0.5]], "relaxed_in": "r²SCAN", "starting_structure": "a guess, made by putting other elements into another crystal's structure, and relaxing or resizing it with learned potentials"}, "ground_state": {"method": "r²SCAN", "program": "dft", "energy_above_hull_meV_per_atom": 0, "magnetic_order": "none"}, "notes_on_the_results": {"notes": ["The plasma frequency is 1.82 eV in the ab plane and 4.67 along c, with a root mean square of 3.08. On their own k-mesh, these sums have 0.36 states per eV and atom at the Fermi level.", "The resistivity times λ is 68.6 × 10⁻¹⁶ Ω m² in the ab plane and 11.4 along c, with a harmonic mean of 25.6."]}, "run_times": {"this_property": ["r²SCAN single point with band energies (9 atoms, 250 k-points, bands at 56 k-points): 26 s on 4 vCPUs (AMD EPYC).", "r²SCAN single point with band energies, 4 runs (9 atoms, 250 k-points): from 12 s (bands at 126 k-points) to 25 s (bands at 320 k-points) on 16 vCPUs (AMD EPYC), summing to 77 s.", "BoltzTraP2, band interpolation and Boltzmann transport, 3 runs (9 atoms, 5 bands): from 6 s (126 irreducible k-points) to 7 s (56 irreducible k-points) on 4 vCPUs (AMD EPYC), summing to 19 s.", "Together these used 24 vCPU-minutes."]}}